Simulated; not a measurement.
{"formula": "FrReF8", "space_group": "P4/nmm", "property": "band gap", "method": {"name": "HSE06, without phonons or spin–orbit coupling, but for the values that name the coupling", "program": "dft", "known_error": "We have no test on such crystals, and in our tests on other compounds of early transition metals HSE06 was usually wider than the measured gap, mostly an edge of absorption, by 0.4 to 1.0 eV."}, "notes": ["The change that spin–orbit coupling makes to the gap is from HSE06 made self-consistent with it.", "The remaining notes are on the crystal's structure and ground state.", "Nearly all the compounds of Fr from which the hull is built are copies of like elements' compounds, so a missing competing phase is likelier than usual."], "values": {"band_gap_eV": 3.69, "gap_type": "indirect, but nearly direct", "valence_top_at": "A", "conduction_bottom_at": "Γ", "least_direct_gap_eV": 3.71, "least_direct_gap_at": "M", "band_gap_with_spin_orbit_eV": 3.31, "gap_type_with_spin_orbit": "direct, or nearly so", "least_direct_gap_with_spin_orbit_eV": 3.31}, "structure": {"origin_choice": 2, "cell": {"a": 8.033, "c": 5.139}, "sites": [["Fr", "2a", 0.75, 0.25, 0], ["Re", "2c", 0.25, 0.25, 0.3846], ["F", "8i", 0.25, 0.0508, 0.5811], ["F", "8j", 0.1096, 0.1096, 0.1821]], "relaxed_in": "r²SCAN", "starting_structure": "a guess, made by putting other elements into another crystal's structure, with its cell estimated from like compounds, by learned potentials and a fit to DFT's volumes"}, "ground_state": {"method": "r²SCAN", "program": "dft", "energy_above_hull_meV_per_atom": 0, "band_gap_eV": 2.27, "band_gap_with_spin_orbit_eV": 2.23, "magnetic_order": "none"}, "run_times": {"this_property": ["HSE06 single point with band energies (20 atoms, 45 k-points, bands at 7 k-points): 30 s on 32 vCPUs (Intel Xeon).", "HSE06 single point with band energies (20 atoms, 12 k-points, bands at 1 k-point): 11 s on 16 vCPUs (Intel Xeon).", "HSE06+SOC single point with band energies (20 atoms, 12 k-points, bands at 1 k-point): 7.9 min on 32 vCPUs (Intel Xeon).", "Together these used 4.5 vCPU-hours."]}}